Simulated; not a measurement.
{"formula": "Gd(TeO3)Br", "space_group": "Pnma", "property": "band gap", "method": {"name": "HSE06, without phonons or spin–orbit coupling, but for the values that name the coupling", "program": "dft", "known_error": "In our tests on crystals other than halides to which it gave 4 to 6 eV, HSE06 missed 14 measured band gaps by 0.4 eV on average, nearly always too narrow, and 28 edges of absorption by as much, either way."}, "notes": ["HSE06's band edges were sought on its k-mesh, at points where the ground state's bands lie at or near their edges, and where its own levels pointed to a narrower gap. So a place that symmetry doesn't fix is usually taken from those bands, and is only rough.", "That is with the moments along c, and is only an estimate, since a magnet's band edges may be other states in the two methods.", "Coordinates of k are in the reciprocal axes of the conventional cell.", "The remaining notes are on the crystal's structure and ground state.", "r²SCAN can choose the wrong magnetic order, or give one to a crystal that really has none."], "caution": "The crystal's structure or ground state is in some doubt; see the notes after the results.", "structure": {"cell": {"a": 7.58, "b": 7.044, "c": 9.425}, "sites": [["Gd", "4c", 0.0987, 0.25, 0.0264], ["Te", "4c", 0.193, 0.25, 0.6318], ["Br", "4c", 0.4463, 0.25, 0.1809], ["O", "4c", 0.2467, 0.25, 0.8237], ["O", "8d", 0.1414, 0.5679, 0.0686]], "relaxed_in": "r²SCAN", "starting_structure": "a guess, made by putting other elements into another crystal's structure, and relaxing or resizing it with learned potentials"}, "values": {"band_gap_eV": 4.96, "gap_type": "indirect, but nearly direct", "valence_top_at": "near k = (0.17, 0.33, 0.44)", "conduction_bottom_at": "zone-boundary point k = (0.5, 0.5, 0.5)", "least_direct_gap_eV": 4.97, "least_direct_gap_at": "near k = (0.2, 0.42, 0.42)", "band_gap_with_spin_orbit_eV": 4.87}, "ground_state": {"method": "r²SCAN", "program": "dft", "energy_above_hull_meV_per_atom": 0, "band_gap_eV": 4.14, "band_gap_with_spin_orbit_eV": 4.05, "magnetic_order": "antiferromagnetic", "kind_of_order_is_decided_in_this_method": false}, "notes_on_the_results": {"notes": ["The gap with spin–orbit coupling is HSE06's, less the 0.09 eV that the coupling takes from the gap in r²SCAN on this structure.", "The remaining notes are on the crystal's structure and ground state.", "The magnetic order is undecided, since the lowest states are too close to rank with confidence."]}, "run_times": {"this_property": ["HSE06 single point with band energies (24 atoms, 18 k-points, bands at 9 k-points, spin-polarised): 2.4 min on 16 vCPUs (Intel Xeon)."]}}